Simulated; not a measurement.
{"formula": "Rb3TaH8", "space_group": "C2/c", "property": "orbital make-up of the electronic states", "method": {"name": "r²SCAN, with Löwdin's projections of the states", "program": "our DFT code", "known_error": "In our tests on 61 crystals, our DFT code and VASP agreed within 0.05 eV on a centre and 1 point on a share nine times in ten, but another choice of orbitals often changes a share by 10 to 60% of itself, and typically moves a centre by 0.1 eV, or by 0.3 for an early metal's d and 0.7 for a metal's p."}, "notes": ["Our DFT code projects the states on free atoms' orbitals, made orthogonal by Löwdin's method, and our own script averages over energy, so counts and shares are approximate.", "A shell's centre is the mean energy of the middle 80% of its filled states, over all its element's atoms, and its marks are the means around their 10% and 90% points. Its count includes its share of the bonds, so a formally empty shell has one too.", "Energies are from the valence-band top, and states are counted down to −12 eV, or −17 for Rb 4p and Ta 5d. A shell may have gaps between its marks, so its centre is a mean and needn't be a level. Weight in a distant band can pull a mark far out, and the centre too.", "The shares of the highest filled and the lowest empty state are means over any states that are degenerate with them. Those within 0.3 eV can differ, since a flatter band nearby can outweigh that state.", "The rest of the states lies in shells that aren't named, such as most elements' outer s, or in no orbital, as between the atoms. Most metals' empty p shells aren't projected on, so their neighbours' counts and shares take in part of that weight.", "These states are calculated without spin–orbit coupling, which would split Rb 4p and Ta 5d.", "The remaining notes are on the crystal's structure and ground state.", "The gap in r²SCAN is typically 20 to 30% too narrow, by our tests."], "values": {"filled_shells": {"Rb 4p": {"electrons_per_atom": 6.0, "centre_eV": -9.57, "lower_mark_eV": -10.1, "upper_mark_eV": -9.3}, "Ta 5d": {"electrons_per_atom": 3.8, "centre_eV": -0.54, "lower_mark_eV": -1.6, "upper_mark_eV": -0.1}, "H 1s": {"electrons_per_atom": 1.3, "centre_eV": -0.81, "lower_mark_eV": -3.2, "upper_mark_eV": -0.1}}, "shares_within_0.3_eV_of_the_valence_band_top_percent": {"H 1s": 55, "Ta 5d": 43, "the rest": 2}, "shares_within_0.3_eV_of_the_conduction_band_bottom_percent": {"Ta 5d": 80, "H 1s": 1, "the rest": 18}, "shares_of_the_highest_filled_state_percent": {"Ta 5d": 50, "H 1s": 49, "the rest": 1}, "shares_of_the_lowest_empty_state_percent": {"Ta 5d": 74, "the rest": 26}}, "structure": {"cell": {"a": 11.027, "b": 6.656, "c": 10.811, "beta": 104.99}, "sites": [["Rb", "4c", 0.25, 0.25, 0], ["Rb", "8f", 0.1243, 0.2438, 0.6233], ["Ta", "4e", 0, 0.2599, 0.25], ["H", "8f", 0.0605, 0.4539, 0.3777], ["H", "8f", 0.0429, 0.1526, 0.1114], ["H", "8f", 0.1238, 0.0691, 0.3273], ["H", "8f", 0.1435, 0.3691, 0.2245]], "relaxed_in": "r²SCAN", "starting_structure": "a guess, made by putting other elements into another crystal's structure, and relaxing or resizing it with learned potentials"}, "ground_state": {"method": "r²SCAN", "program": "our DFT code", "energy_above_hull_meV_per_atom": 0, "magnetic_order": "none"}, "notes_on_the_results": {"notes": ["The highest energy at which Rb 4p holds most of the states is −9.25 eV, and the next band begins 4.90 eV above that."]}, "run_times": {"this_property": ["Our DFT code, r²SCAN single point with density of states (24 atoms, 75 k-points, 600-point k-mesh for the density of states): 40 s on 16 vCPUs (Intel Xeon)."]}}